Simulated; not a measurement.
{"material": "P6₃/mmc Ti₂AlN(0001) on C2/m As₂Te₃(100)", "family": "metals on semiconductors and insulators", "design": {"substrate": "As2Te3", "film": "Ti2AlN", "fit": 1}, "method": "One abrupt interface between two stoichiometric slabs in vacuum, at 0 K, with the film strained to the substrate. Indices are on the axes of each space group's standard setting. Each crystal was relaxed beforehand in r²SCAN+rVV10 in VASP. The learned potential PET-MAD ranked its faces and endings, and with D3 chose the arrangement, and but for magnetic metals and some other magnets set the film's thinning and inner displacements and each slab's far face, which DFT holds as they are. r²SCAN+rVV10 in our DFT code (PAW, 480 eV, dipole correction) relaxed up to 6 Å on each side of the interface, and the same atoms of each slab alone, for up to three pairs of endings. The values are those of the pair with the highest work of separation less the cost of its two cuts, which is the potential's less what the bare slabs gain in DFT. Band edges are those of the unstrained bulk crystals in HSE06, plus any spin–orbit shift from r²SCAN in VASP, lined up by the atoms' potentials in each slab's middle, and followed to the interface along any field there.", "check_against_measurements": {"summary": "The barriers were compared with published measurements on 249 pairs, whatever face was measured and with a pair's two barriers related by its measured gap, and were 0.45 eV off for electrons and 0.53 for holes (root mean square), with the largest misses on wide gaps. Their differences between two substrates under one metal beat predicting none, though for electrons only narrowly without the gaps of over 5 eV, but those between two metals on one substrate didn't: they were 0.44 eV off against 0.38, though 70% of those measured at 0.2 eV or more had the right sign. The works were compared with those of 62 pairs, mostly from liquid drops on ceramics or glass and then raised by 28% (the median by which the solid metals' calculated surface energies exceed their liquids' measured surface tensions), and were 0.76 J/m² too high on average, most of all on nitrides, SiC and diamond, and their differences were worse than predicting none (1.04 against 0.54 J/m²). The dipole is unchecked. Where two metals' barriers were calculated to differ by 0.65 eV or more, the measured difference was typically a third of that, so a ranking of metals is the calculation's, and may not hold in real contacts. The 25 electron barriers that were calculated at 0.6 eV or less, with 1.5 eV or more for holes, were 0.5 eV too low on average. About a fifth of the library was added after this comparison: most of its magnets, ordered alloys and semimetals, every crystal of over 24 atoms, and those with Pr, Nd or a noble gas. Eleven electron barriers with those metals, seven of them Cr's, were then 0.77 eV off, or 0.43 without Cr on BN, which was 2.2 eV too low. Three more were stopped unfinished.", "properties": {"electron barrier": {"bar": "missed, with an error in a change of substrate of 0.63 eV, against a bar of 0.40 and 1.31 for predicting no change", "least_change_taken_as_resolved": "0.65 eV"}, "hole barrier": {"bar": "missed, with an error in a change of substrate of 0.80 eV, against a bar of 0.40 and 1.71 for predicting no change", "least_change_taken_as_resolved": "0.8 eV"}}, "failed": {"a barrier's change between two metals on one substrate": "an error of 0.44 eV, against a bar of 0.40 and 0.38 for predicting no change", "work of separation": "an error in a change of 1.04 J/m², against a bar of 0.45 and 0.54 for predicting no change"}}, "known_limit": "Against measurements of liquid metals on crystals with a gap, this method's works of separation did worse than predicting no change. They are those of ideal, clean faces, and can be many times the measured ones, above all on diamond, SiC and nitrides. Our DFT code often warns that a k-mesh, which is shifted off Γ, lacks the crystal's symmetry. For 107 bulk crystals with that warning, the HSE06 gaps were within 0.1 eV of VASP's. Its effect on the slabs is untested.", "warnings": ["Spin–orbit coupling may close or invert As₂Te₃'s gap, which these edges don't allow for, so they may be out by a few tenths of an eV.", "Nothing tests how far the two crystals would react in time, or whether this interface could be grown. Other faces, endings or oxygen contents can give very different values."], "caution": "Some of these results are doubtful; see the notes after them.", "substrate": {"formula": "As2Te3", "space_group": "C2/m", "lattice_lengths_A": [14.653, 4.022, 10.022], "face": "(100)", "cells_in_the_ending": 1, "outer_planes_before_relaxing": "Te, AsTe at 1.3 Å, AsTe at 2.6 Å", "on_the_relaxed_bare_face": "each element's outermost atom lies at a depth of 0.0 Å for Te and 1.2 Å for As", "hse06_gap_eV": 0.67, "r2scan_rvv10_gap_without_spin_orbit_coupling_eV": 0.57, "spin_orbit_coupling_included": true, "bare_ionisation_energy_eV": 4.88, "bare_electron_affinity_eV": 4.22}, "film": {"formula": "Ti2AlN", "space_group": "P6_3/mmc", "lattice_lengths_A": [2.975, 2.975, 13.605], "face": "(0001)", "cells_in_the_ending": 1, "outer_planes_before_relaxing": "Ti, N at 1.2 Å, Ti at 2.3 Å", "on_the_relaxed_bare_face": "each element's outermost atom lies at a depth of 0.0 Å for Ti, 1.1 Å for N and 4.6 Å for Al", "note": "The lattice lengths are the unstrained crystal's, and the bare levels the strained film's.", "bare_work_function_eV": 4.86}, "fit": "16 cells of Ti₂AlN(0001) on 3 of As₂Te₃(100), with [1-100] along [001], in 120.9 Å² and 248 atoms; the film is strained by +1.4% and −2.8% in the plane and +0.5% along its normal", "values": {"electron_barrier_eV": 0.24, "hole_barrier_eV": 0.42, "work_of_separation_J_per_m2": 3.11, "shortest_distance_across_A": 2.47, "interface_dipole_eV": 0.4}, "standard_errors": {}, "definitions": {"electron_barrier_eV": "The substrate's conduction edge less the Fermi level.", "hole_barrier_eV": "The Fermi level less the substrate's valence edge.", "work_of_separation_J_per_m2": "The energy to part the interface into two relaxed slabs, with the film still strained.", "shortest_distance_across_A": "The shortest distance between an atom of the substrate and one of the film.", "interface_dipole_eV": "How far joining raises the film's levels against the substrate's, from where a common vacuum level puts them."}, "search": ["the learned potential PET-MAD, with D3's dispersion, relaxed 32 placings of 2 pairs of endings, and has a work of separation of 3.48 J/m² for this one", "As₂Te₃ ends, before relaxing and in one cell of its face, in Te, AsTe at 1.3 Å, AsTe at 2.6 Å", "Ti₂AlN ends, before relaxing and in one cell of its face, in Ti, N at 1.2 Å, Ti at 2.3 Å"], "other_endings": [], "bonding": "shortest distance across 2.47 Å (Ti–As, the film's atom first); contacts within 1.17 times their covalent radii and 0.7 Å of both atoms' shortest: Ti–As 7.4 per nm² at 2.47–2.89 Å, Ti–Te 14.9 per nm² at 2.57–3.01 Å", "structure": {"cell_A": [[0.0, 10.022, 0.0], [-12.065, 0.0, 0.0], [0.0, 0.0, 56.0]], "symbols": "Te As Te As Te Te As Te As Te Te As Te As Te Te As Te As Te Te As Te As Te Te As Te As Te Te As Te As Te Te As Te As Te Te As Te As Te Te As Te As Te Te As Te As Te Te As Te As Te Te As Te As Te Te As Te As Te Te As Te As Te Te As Te As Te Te As Te As Te Te As Te As Te Te As Te As Te Te As Te As Te Te As Te As Te Te As Te As Te Te As Te As Te Te As Te As Te Al Ti N Ti Al Ti N Ti Al Ti N Ti Al Ti N Ti Al Ti N Ti Al Ti N Ti Al Ti N Ti Al Ti N Ti Al Ti N Ti Al Ti N Ti Al Ti N Ti Al Ti N Ti Al Ti N Ti Al Ti N Ti Al Ti N Ti Al Ti N Ti Al Ti N Ti Al Ti N Ti Al Ti N Ti Al Ti N Ti Al Ti N Ti Al Ti N Ti Al Ti N Ti Al Ti N Ti Al Ti N Ti Al Ti N Ti Al Ti N Ti Al Ti N Ti Al Ti N Ti Al Ti N Ti Al Ti N Ti Al Ti N Ti", "substrate_atoms": 120, "positions_from_the_learned_potential_A": [[-6.03, 5.13, 7.08], [-8.04, 6.5, 8.28], [-4.03, 1.83, 8.49], [-6.04, 3.48, 9.62], [-6.04, 8.78, 9.93], [-4.02, 5.36, 10.64], [-8.05, 0.61, 10.95], [-6.04, 2.27, 12.07], [-6.03, 7.55, 12.25], [-8.04, 8.96, 13.46], [-4.02, 4.61, 14.45], [-6.03, 6.02, 15.65], [-6.03, 1.3, 15.83], [-4.02, 2.95, 16.94], [-4.02, 8.18, 17.21], [-6.03, 4.8, 18.0], [-6.03, 0.01, 18.27], [-4.02, 1.66, 19.38], [-4.02, 6.96, 19.55], [-6.03, 8.37, 20.76], [-6.03, 4.02, 21.75], [-8.04, 5.43, 22.96], [-4.02, 0.71, 23.13], [-6.03, 2.36, 24.24], [-6.03, 7.59, 24.51], [-4.02, 4.21, 25.3], [-8.04, 9.44, 25.57], [-6.03, 1.07, 26.68], [-6.03, 6.37, 26.85], [-8.04, 7.78, 28.06], [-4.02, 3.43, 29.05], [-6.05, 4.99, 30.02], [-5.94, 0.32, 30.2], [-4.03, 2.06, 31.44], [-3.91, 7.23, 32.12], [-5.99, 3.89, 32.42], [-5.93, 8.97, 32.45], [-3.51, 1.07, 35.39], [-4.68, 3.94, 35.56], [-5.98, 6.47, 35.4], [-2.01, 5.13, 7.08], [-4.02, 6.5, 8.28], [-0.01, 1.83, 8.49], [-2.02, 3.48, 9.62], [-2.02, 8.78, 9.93], [-0.0, 5.36, 10.64], [-4.03, 0.61, 10.95], [-2.02, 2.27, 12.07], [-2.01, 7.55, 12.25], [-4.02, 8.96, 13.46], [-0.0, 4.61, 14.45], [-2.01, 6.02, 15.65], [-2.01, 1.3, 15.83], [-0.0, 2.95, 16.94], [-0.0, 8.18, 17.21], [-2.01, 4.8, 18.0], [-2.01, 0.01, 18.27], [-0.0, 1.66, 19.38], [-0.0, 6.96, 19.55], [-2.01, 8.37, 20.76], [-2.01, 4.02, 21.75], [-4.02, 5.43, 22.96], [-0.0, 0.71, 23.13], [-2.01, 2.36, 24.24], [-2.01, 7.59, 24.51], [-0.0, 4.21, 25.3], [-4.02, 9.44, 25.57], [-2.01, 1.07, 26.68], [-2.01, 6.37, 26.85], [-4.02, 7.78, 28.06], [-0.0, 3.43, 29.05], [-2.02, 4.99, 30.04], [-1.96, 0.3, 30.21], [-0.03, 2.02, 31.41], [-11.95, 7.22, 32.13], [-1.96, 3.92, 32.45], [-1.9, 8.97, 32.48], [-11.91, 1.14, 35.43], [-0.91, 4.34, 35.64], [-1.8, 7.55, 35.48], [-10.06, 5.13, 7.08], [-0.0, 6.5, 8.28], [-8.05, 1.83, 8.49], [-10.06, 3.48, 9.62], [-10.06, 8.78, 9.93], [-8.05, 5.36, 10.64], [-0.01, 0.61, 10.95], [-10.06, 2.27, 12.07], [-10.05, 7.55, 12.25], [-12.06, 8.96, 13.46], [-8.04, 4.61, 14.45], [-10.05, 6.02, 15.65], [-10.05, 1.3, 15.83], [-8.04, 2.95, 16.94], [-8.04, 8.18, 17.21], [-10.05, 4.8, 18.0], [-10.05, 0.01, 18.27], [-8.04, 1.66, 19.38], [-8.04, 6.96, 19.55], [-10.05, 8.37, 20.76], [-10.05, 4.02, 21.75], [-12.06, 5.43, 22.96], [-8.04, 0.71, 23.13], [-10.05, 2.36, 24.24], [-10.05, 7.59, 24.51], [-8.04, 4.21, 25.3], [-12.06, 9.44, 25.57], [-10.05, 1.07, 26.68], [-10.05, 6.37, 26.85], [-12.06, 7.78, 28.06], [-8.04, 3.43, 29.05], [-10.06, 4.97, 30.14], [-10.01, 0.31, 30.24], [-8.03, 2.02, 31.41], [-7.95, 7.27, 32.03], [-9.98, 3.81, 32.48], [-9.96, 8.97, 32.5], [-7.75, 9.3, 35.45], [-7.88, 2.82, 35.67], [-9.75, 6.36, 35.44], [-10.81, 8.88, 48.92], [-0.26, 8.07, 46.69], [-10.81, 7.24, 45.51], [-10.81, 8.92, 44.34], [-0.26, 8.1, 42.13], [-10.81, 8.9, 39.91], [-10.81, 7.22, 38.73], [-0.23, 8.06, 37.6], [-1.76, 8.88, 48.92], [-3.27, 8.07, 46.69], [-1.77, 7.24, 45.51], [-1.77, 8.92, 44.34], [-3.27, 8.1, 42.13], [-1.77, 8.94, 39.9], [-1.77, 7.27, 38.79], [-3.31, 8.07, 37.6], [-0.25, 1.37, 48.92], [-1.76, 0.55, 46.69], [-0.26, 9.75, 45.51], [-0.26, 1.4, 44.34], [-1.76, 0.58, 42.13], [-0.27, 1.38, 39.91], [-0.24, 9.74, 38.73], [-1.75, 0.54, 37.49], [-10.81, 3.87, 48.92], [-0.26, 3.06, 46.69], [-10.81, 2.23, 45.51], [-10.81, 3.91, 44.34], [-0.26, 3.09, 42.13], [-10.81, 3.9, 39.93], [-10.82, 2.2, 38.8], [-0.24, 3.03, 37.61], [-4.78, 8.88, 48.92], [-6.29, 8.07, 46.69], [-4.78, 7.24, 45.51], [-4.78, 8.92, 44.34], [-6.29, 8.1, 42.13], [-4.78, 8.92, 39.91], [-4.8, 7.24, 38.76], [-6.29, 8.1, 37.57], [-3.27, 1.37, 48.92], [-4.78, 0.55, 46.69], [-3.27, 9.75, 45.51], [-3.27, 1.4, 44.34], [-4.78, 0.58, 42.13], [-3.26, 1.4, 39.87], [-3.28, 9.76, 38.72], [-4.82, 0.53, 37.61], [-1.76, 3.87, 48.92], [-3.27, 3.06, 46.69], [-1.77, 2.23, 45.51], [-1.77, 3.91, 44.34], [-3.27, 3.09, 42.13], [-1.78, 3.88, 39.9], [-1.76, 2.21, 38.68], [-3.26, 3.08, 37.49], [-0.25, 6.38, 48.92], [-1.76, 5.56, 46.69], [-0.26, 4.74, 45.51], [-0.26, 6.41, 44.34], [-1.76, 5.59, 42.13], [-0.26, 6.42, 39.93], [-0.3, 4.71, 38.82], [-1.76, 5.6, 37.6], [-7.8, 8.88, 48.92], [-9.3, 8.07, 46.69], [-7.8, 7.24, 45.51], [-7.8, 8.92, 44.34], [-9.3, 8.1, 42.13], [-7.79, 8.9, 39.9], [-7.8, 7.24, 38.66], [-9.31, 8.1, 37.54], [-6.29, 1.37, 48.92], [-7.8, 0.55, 46.69], [-6.29, 9.75, 45.51], [-6.29, 1.4, 44.34], [-7.8, 0.58, 42.13], [-6.27, 1.42, 39.92], [-6.32, 9.76, 38.78], [-7.79, 0.66, 37.63], [-4.78, 3.87, 48.92], [-6.29, 3.06, 46.69], [-4.78, 2.23, 45.51], [-4.78, 3.91, 44.34], [-6.29, 3.09, 42.13], [-4.78, 3.9, 39.9], [-4.75, 2.23, 38.71], [-6.28, 3.06, 37.6], [-3.27, 6.38, 48.92], [-4.78, 5.56, 46.69], [-3.27, 4.74, 45.51], [-3.27, 6.41, 44.34], [-4.78, 5.59, 42.13], [-3.28, 6.41, 39.91], [-3.25, 4.72, 38.74], [-4.76, 5.54, 37.63], [-9.3, 1.37, 48.92], [-10.81, 0.55, 46.69], [-9.31, 9.75, 45.51], [-9.31, 1.4, 44.34], [-10.81, 0.58, 42.13], [-9.3, 1.4, 39.95], [-9.27, 9.75, 38.78], [-10.77, 0.52, 37.66], [-7.8, 3.87, 48.92], [-9.3, 3.06, 46.69], [-7.8, 2.23, 45.51], [-7.8, 3.91, 44.34], [-9.3, 3.09, 42.13], [-7.79, 3.95, 39.9], [-7.81, 2.28, 38.84], [-9.33, 3.04, 37.64], [-6.29, 6.38, 48.92], [-7.8, 5.56, 46.69], [-6.29, 4.74, 45.51], [-6.29, 6.41, 44.34], [-7.8, 5.59, 42.13], [-6.31, 6.41, 39.88], [-6.29, 4.75, 38.69], [-7.84, 5.55, 37.44], [-9.3, 6.38, 48.92], [-10.81, 5.56, 46.69], [-9.31, 4.74, 45.51], [-9.31, 6.41, 44.34], [-10.81, 5.59, 42.13], [-9.3, 6.41, 39.87], [-9.32, 4.74, 38.71], [-10.92, 5.5, 37.61]], "relaxed_positions_A": [[-6.03, 5.13, 7.08], [-8.04, 6.5, 8.28], [-4.03, 1.83, 8.49], [-6.04, 3.48, 9.62], [-6.04, 8.78, 9.93], [-4.02, 5.36, 10.64], [-8.05, 0.61, 10.95], [-6.04, 2.27, 12.07], [-6.03, 7.55, 12.25], [-8.04, 8.96, 13.46], [-4.02, 4.61, 14.45], [-6.03, 6.02, 15.65], [-6.03, 1.3, 15.83], [-4.02, 2.95, 16.94], [-4.02, 8.18, 17.21], [-6.03, 4.8, 18.0], [-6.03, 0.01, 18.27], [-4.02, 1.66, 19.38], [-4.02, 6.96, 19.55], [-6.03, 8.37, 20.76], [-6.03, 4.02, 21.75], [-8.04, 5.43, 22.96], [-4.02, 0.71, 23.13], [-6.03, 2.36, 24.24], [-6.03, 7.59, 24.51], [-4.02, 4.21, 25.3], [-8.04, 9.44, 25.57], [-6.03, 1.07, 26.68], [-6.03, 6.37, 26.85], [-8.04, 7.78, 28.06], [-4.02, 3.43, 29.05], [-6.07, 4.93, 30.07], [-5.97, 0.33, 30.18], [-4.0, 1.94, 31.3], [-3.93, 7.27, 32.21], [-6.08, 3.87, 32.49], [-5.93, 9.06, 32.47], [-3.56, 1.21, 35.53], [-4.58, 4.02, 35.68], [-5.99, 6.5, 35.54], [-2.01, 5.13, 7.08], [-4.02, 6.5, 8.28], [-0.01, 1.83, 8.49], [-2.02, 3.48, 9.62], [-2.02, 8.78, 9.93], [-0.0, 5.36, 10.64], [-4.03, 0.61, 10.95], [-2.02, 2.27, 12.07], [-2.01, 7.55, 12.25], [-4.02, 8.96, 13.46], [0.0, 4.61, 14.45], [-2.01, 6.02, 15.65], [-2.01, 1.3, 15.83], [0.0, 2.95, 16.94], [0.0, 8.18, 17.21], [-2.01, 4.8, 18.0], [-2.01, 0.01, 18.27], [0.0, 1.66, 19.38], [0.0, 6.96, 19.55], [-2.01, 8.37, 20.76], [-2.01, 4.02, 21.75], [-4.02, 5.43, 22.96], [0.0, 0.71, 23.13], [-2.01, 2.36, 24.24], [-2.01, 7.59, 24.51], [0.0, 4.21, 25.3], [-4.02, 9.44, 25.57], [-2.01, 1.07, 26.68], [-2.01, 6.37, 26.85], [-4.02, 7.78, 28.06], [0.0, 3.43, 29.05], [-1.95, 4.94, 30.18], [-2.0, 0.32, 30.16], [0.16, 2.01, 31.63], [-12.0, 7.3, 32.14], [-1.93, 3.9, 32.52], [-1.93, 9.05, 32.47], [-11.98, 1.32, 35.56], [-0.37, 4.62, 35.77], [-1.8, 7.77, 35.6], [-10.06, 5.13, 7.08], [-0.0, 6.5, 8.28], [-8.05, 1.83, 8.49], [-10.06, 3.48, 9.62], [-10.06, 8.78, 9.93], [-8.05, 5.36, 10.64], [-0.01, 0.61, 10.95], [-10.06, 2.27, 12.07], [-10.05, 7.55, 12.25], [-12.06, 8.96, 13.46], [-8.04, 4.61, 14.45], [-10.05, 6.02, 15.65], [-10.05, 1.3, 15.83], [-8.04, 2.95, 16.94], [-8.04, 8.18, 17.21], [-10.05, 4.8, 18.0], [-10.05, 0.01, 18.27], [-8.04, 1.66, 19.38], [-8.04, 6.96, 19.55], [-10.05, 8.37, 20.76], [-10.05, 4.02, 21.75], [-12.06, 5.43, 22.96], [-8.04, 0.71, 23.13], [-10.05, 2.36, 24.24], [-10.05, 7.59, 24.51], [-8.04, 4.21, 25.3], [-12.06, 9.44, 25.57], [-10.05, 1.07, 26.68], [-10.05, 6.37, 26.85], [-12.06, 7.78, 28.06], [-8.04, 3.43, 29.05], [-10.04, 4.94, 29.86], [-10.02, 0.39, 30.26], [-8.1, 2.13, 31.81], [-7.95, 7.37, 32.08], [-10.04, 3.73, 32.54], [-10.0, 9.08, 32.51], [-7.83, 9.34, 35.59], [-7.82, 2.81, 35.83], [-9.69, 6.4, 35.58], [-10.82, 8.93, 49.1], [-0.26, 8.12, 46.87], [-10.82, 7.29, 45.69], [-10.82, 8.97, 44.52], [-0.26, 8.14, 42.31], [-10.81, 8.94, 40.08], [-10.8, 7.25, 38.91], [-0.21, 8.08, 37.73], [-1.77, 8.93, 49.1], [-3.28, 8.12, 46.87], [-1.77, 7.29, 45.69], [-1.77, 8.97, 44.52], [-3.28, 8.14, 42.31], [-1.77, 8.95, 40.05], [-1.77, 7.29, 38.9], [-3.34, 8.09, 37.74], [-0.26, 1.41, 49.1], [-1.77, 0.6, 46.87], [-0.26, 9.8, 45.69], [-0.26, 1.45, 44.52], [-1.77, 0.63, 42.31], [-0.28, 1.41, 40.05], [-0.25, 9.77, 38.86], [-1.77, 0.58, 37.62], [-10.82, 3.92, 49.1], [-0.26, 3.11, 46.87], [-10.82, 2.28, 45.69], [-10.82, 3.95, 44.52], [-0.26, 3.13, 42.31], [-10.82, 3.92, 40.09], [-10.83, 2.23, 38.92], [-0.26, 3.09, 37.75], [-4.79, 8.93, 49.1], [-6.3, 8.12, 46.87], [-4.79, 7.29, 45.69], [-4.79, 8.97, 44.52], [-6.3, 8.14, 42.31], [-4.79, 8.94, 40.07], [-4.81, 7.26, 38.92], [-6.27, 8.13, 37.71], [-3.28, 1.41, 49.1], [-4.79, 0.6, 46.87], [-3.28, 9.8, 45.69], [-3.28, 1.45, 44.52], [-4.79, 0.63, 42.31], [-3.27, 1.42, 40.05], [-3.28, 9.77, 38.87], [-4.81, 0.53, 37.77], [-1.77, 3.92, 49.1], [-3.28, 3.11, 46.87], [-1.77, 2.28, 45.69], [-1.77, 3.95, 44.52], [-3.28, 3.13, 42.31], [-1.79, 3.91, 40.06], [-1.77, 2.23, 38.85], [-3.29, 3.09, 37.69], [-0.26, 6.42, 49.1], [-1.77, 5.61, 46.87], [-0.26, 4.78, 45.69], [-0.26, 6.46, 44.52], [-1.77, 5.64, 42.31], [-0.27, 6.44, 40.09], [-0.3, 4.75, 38.96], [-1.77, 5.61, 37.7], [-7.8, 8.93, 49.1], [-9.31, 8.12, 46.87], [-7.8, 7.29, 45.69], [-7.81, 8.97, 44.52], [-9.31, 8.14, 42.31], [-7.8, 8.93, 40.06], [-7.81, 7.27, 38.8], [-9.33, 8.12, 37.71], [-6.29, 1.41, 49.1], [-7.8, 0.6, 46.87], [-6.3, 9.8, 45.69], [-6.3, 1.45, 44.52], [-7.8, 0.63, 42.31], [-6.29, 1.44, 40.09], [-6.33, 9.78, 38.92], [-7.79, 0.67, 37.77], [-4.79, 3.92, 49.1], [-6.3, 3.11, 46.87], [-4.79, 2.28, 45.69], [-4.79, 3.95, 44.52], [-6.3, 3.13, 42.31], [-4.79, 3.93, 40.07], [-4.76, 2.24, 38.88], [-6.28, 3.08, 37.75], [-3.28, 6.42, 49.1], [-4.79, 5.61, 46.87], [-3.28, 4.78, 45.69], [-3.28, 6.46, 44.52], [-4.79, 5.64, 42.31], [-3.27, 6.43, 40.08], [-3.27, 4.75, 38.9], [-4.76, 5.58, 37.77], [-9.31, 1.41, 49.1], [-10.82, 0.6, 46.87], [-9.31, 9.8, 45.69], [-9.31, 1.45, 44.52], [-10.82, 0.63, 42.31], [-9.32, 1.42, 40.1], [-9.28, 9.78, 38.91], [-10.79, 0.56, 37.75], [-7.8, 3.92, 49.1], [-9.31, 3.11, 46.87], [-7.8, 2.28, 45.69], [-7.81, 3.95, 44.52], [-9.31, 3.13, 42.31], [-7.8, 3.97, 40.08], [-7.81, 2.3, 38.99], [-9.31, 3.07, 37.78], [-6.29, 6.42, 49.1], [-7.8, 5.61, 46.87], [-6.3, 4.78, 45.69], [-6.3, 6.46, 44.52], [-7.8, 5.64, 42.31], [-6.31, 6.44, 40.05], [-6.29, 4.77, 38.86], [-7.82, 5.56, 37.62], [-9.31, 6.42, 49.1], [-10.82, 5.61, 46.87], [-9.31, 4.78, 45.69], [-9.31, 6.46, 44.52], [-10.82, 5.64, 42.31], [-9.3, 6.44, 40.04], [-9.32, 4.76, 38.88], [-10.87, 5.55, 37.77]], "largest_force_eV_per_A": 0.177}, "notes_on_the_results": {"warnings": ["The joined cell has rearranged, moving an atom of As in As₂Te₃ by 3.4 Å, and another search could end elsewhere.", "The crystals have begun to react or mix, and the values include that. These atoms have lost at least half of their shortest bonds to their own crystal, and are bonded to the other: 5 Te of As₂Te₃ (from As to Ti) and 1 As of As₂Te₃ (from Te to Ti)."]}, "run_times": ["structure search with the learned potential PET-MAD and D3 (248 atoms): 748 s on 16 vCPUs (AMD EPYC).", "r²SCAN+rVV10 potentials and edges of a bulk crystal in our DFT code (10 atoms): 6 s on 16 vCPUs (AMD EPYC).", "HSE06 band edges of a bulk crystal in our DFT code (10 atoms): 19 s on 16 vCPUs (AMD EPYC).", "r²SCAN+rVV10 relaxation of a slab in our DFT code, 4 runs (120 to 248 atoms): 238 to 4,147 s each on 16 vCPUs (AMD EPYC, Intel Xeon).", "r²SCAN+rVV10 single point of a slab in our DFT code (248 atoms): 936 s on 60 vCPUs (AMD EPYC).", "r²SCAN+rVV10 single point of a slab in our DFT code, 2 runs (120 to 128 atoms): 355 to 358 s each on 16 vCPUs (Intel Xeon)."]}